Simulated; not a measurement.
{"formula": "BaAg2S2", "space_group": "I4_1/amd", "property": "band gap", "method": {"name": "HSE06, without phonons or spin–orbit coupling, but for the values that name the coupling", "program": "dft", "known_error": "In our tests on 80 compounds of Cu or Ag, HSE06 missed the measured gap by 0.35 eV on average, and was usually too narrow."}, "notes": ["Coordinates of k are in the reciprocal axes of the conventional cell."], "caution": "The crystal's structure or ground state is in some doubt; see the notes after the results.", "values": {"band_gap_eV": 3.07, "gap_type": "indirect", "valence_top_at": "Γ", "conduction_bottom_at": "zone-boundary point k = (0, 0, 1)", "least_direct_gap_eV": 3.15, "least_direct_gap_at": "zone-boundary point k = (0, 0, 1)", "band_gap_with_spin_orbit_eV": 3.04}, "structure": {"origin_choice": 2, "cell": {"a": 6.336, "c": 13.011}, "sites": [["Ag", "8c", 0, 0, 0], ["Ba", "4b", 0, 0.25, 0.375], ["S", "8e", 0, 0.25, 0.1359]], "relaxed_in": "r²SCAN+rVV10", "starting_structure": "a guess, made by putting other elements into another crystal's structure, and relaxing or resizing it with learned potentials"}, "ground_state": {"method": "r²SCAN+rVV10", "program": "dft", "energy_above_hull_meV_per_atom": 15, "band_gap_eV": 2.38, "magnetic_order": "none"}, "notes_on_the_results": {"notes": ["The gap with spin–orbit coupling is HSE06's, less the 0.03 eV that the coupling takes from the gap in r²SCAN on this structure.", "The remaining notes are on the crystal's structure and ground state.", "The crystal lies 15 meV per atom above another structure of this formula, one from our own calculations in space group R-3."]}, "run_times": {"this_property": ["HSE06 single point with band energies (10 atoms, 32 k-points, bands at 3 k-points): 22 s on 16 vCPUs (AMD EPYC).", "r²SCAN single point, 2 runs (10 atoms): 7 s (32 k-points) and 10 s (147 k-points) on 4 vCPUs (AMD EPYC).", "r²SCAN single point with band energies, 2 runs (10 atoms, 32 k-points): 7 s (bands at 6 k-points) and 11 s (bands at 40 k-points) on 4 vCPUs (AMD EPYC).", "r²SCAN+SOC single point with band energies (10 atoms, 32 k-points, with a search for the band edges over many further k-points): 13 s on 16 vCPUs (AMD EPYC).", "Together these used 12 vCPU-minutes.", "Of these, the runs added for a study of the band edges with spin–orbit coupling (methods run: r²SCAN, r²SCAN+SOC) used 5.8 vCPU-minutes.", "A calculation may also rest on runs that weren't added for it."]}}